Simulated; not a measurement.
{"formula": "Ba3ScIn4", "space_group": "P4/mmm", "property": "orbital make-up of the electronic states", "method": {"name": "r²SCAN, with Löwdin's projections of the states", "program": "our DFT code", "known_error": "In our tests on 61 crystals, our DFT code and VASP agreed within 0.05 eV on a centre and 1 point on a share nine times in ten, but another choice of orbitals often changes a share by 10 to 60% of itself, and typically moves a centre by 0.1 eV, or by 0.3 for an early metal's d and 0.7 for a metal's p."}, "notes": ["Our DFT code projects the states on free atoms' orbitals, made orthogonal by Löwdin's method, and our own script averages over energy, so counts and shares are approximate.", "A shell's centre is the mean energy of the middle 80% of its filled states, over all its element's atoms, and its marks are the means around their 10% and 90% points. Its count includes its share of the bonds, so a formally empty shell has one too.", "Energies are from the Fermi level, and states are counted down to −17 eV. A shell may have gaps between its marks, so its centre is a mean and needn't be a level. Weight in a distant band can pull a mark far out, and the centre too.", "Densities of states are of both spins, and are converged to about 5%, except beside narrow peaks and in dips. Those at the Fermi level are averaged over about 0.1 eV, so beside a steep edge they take in its tail.", "The rest of the states lies in shells that aren't named, such as most elements' outer s, or in no orbital, as between the atoms. Most metals' empty p shells aren't projected on, so their neighbours' counts and shares take in part of that weight.", "The empty d shell of Ba is projected on for the shares, and not for the counts.", "The d shells of Ba and Sc are wide enough to take in part of the neighbours' states, so their weight in the filled states and at the Fermi level can be too high.", "These states are calculated without spin–orbit coupling, which would split Ba 5p and In 5p."], "structure": {"cell": {"a": 3.863, "c": 17.906}, "sites": [["Ba", "1a", 0, 0, 0], ["Ba", "2g", 0, 0, 0.2746], ["Sc", "1b", 0, 0, 0.5], ["In", "2h", 0.5, 0.5, 0.138], ["In", "2h", 0.5, 0.5, 0.4135]], "relaxed_in": "r²SCAN", "starting_structure": "a guess, made by putting other elements into a known structure and scaling its cell"}, "values": {"filled_shells": {"Ba 5p": {"electrons_per_atom": 5.9, "centre_eV": -13.99, "lower_mark_eV": -14.5, "upper_mark_eV": -13.6}, "Sc 3d": {"electrons_per_atom": 1.7, "centre_eV": -1.52, "lower_mark_eV": -4.9, "upper_mark_eV": -0.2}, "In 5s": {"electrons_per_atom": 1.5, "centre_eV": -5.05, "lower_mark_eV": -6.7, "upper_mark_eV": -2.9}, "In 5p": {"electrons_per_atom": 2.6, "centre_eV": -1.37, "lower_mark_eV": -5.5, "upper_mark_eV": -0.2}}, "states_at_the_fermi_level_per_eV_per_atom": 0.68, "mean_states_per_eV_per_atom_in_ranges_from_the_fermi_level": {"−1.5 to 0 eV": 0.81, "−0.3 to 0 eV": 0.91, "0 to 0.3 eV": 0.56, "0 to 1.5 eV": 0.83}, "shares_at_the_fermi_level_percent": {"In 5p": 50, "Ba 5d": 26, "Sc 3d": 15, "In 5s": 3, "the rest": 6}, "states_at_the_fermi_level_per_eV_per_atom_of_its_element": {"Ba 5d": 0.48, "Sc 3d": 0.8, "In 5s": 0.048, "In 5p": 0.68}}, "ground_state": {"method": "r²SCAN", "program": "our DFT code", "energy_above_hull_meV_per_atom": 84, "magnetic_order": "none"}, "notes_on_the_results": {"notes": ["Within 1.5 eV of the Fermi level the density of states, per eV and atom and averaged over about 0.1 eV, is highest (1.41) at +0.85 eV. It stays above half of that from +0.53 to +1.13 eV. Within 1.5 eV of the Fermi level it is lowest (0.55) at +0.15 eV."]}, "run_times": {"this_property": ["Our DFT code, r²SCAN single point with density of states, 2 runs (8 atoms, 243 k-points, 1,156-point k-mesh for the density of states): 16 to 20 s each on 16 vCPUs (AMD EPYC).", "Of these, the runs added for the analysis of the shells (methods run: r²SCAN) used 5.3 vCPU-minutes.", "Of these, the runs added for the analysis of the Fermi level (methods run: r²SCAN) used 4.3 vCPU-minutes.", "A calculation may also rest on runs that weren't added for it."]}}